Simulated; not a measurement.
{"formula": "PbCr3S5", "space_group": "C2/m", "property": "orbital make-up of the electronic states", "method": {"name": "r²SCAN, with Löwdin's projections of the states", "program": "our DFT code", "known_error": "In our tests on 61 crystals, our DFT code and VASP agreed within 0.05 eV on a centre and 1 point on a share nine times in ten, but another choice of orbitals often changes a share by 10 to 60% of itself, and typically moves a centre by 0.1 eV, or by 0.3 for an early metal's d and 0.7 for a metal's p."}, "notes": ["Our DFT code projects the states on free atoms' orbitals, made orthogonal by Löwdin's method, and our own script averages over energy, so counts and shares are approximate.", "A shell's centre is the mean energy of the middle 80% of its filled states, over all its element's atoms, and its marks are the means around their 10% and 90% points. Its count includes its share of the bonds, so a formally empty shell has one too.", "Energies are from the Fermi level, and states are counted down to −17 eV. A shell may have gaps between its marks, so its centre is a mean and needn't be a level. Weight in a distant band can pull a mark far out, and the centre too.", "Densities of states are of both spins, and are converged to about 5%, except beside narrow peaks and in dips. Those at the Fermi level are averaged over about 0.1 eV, so beside a steep edge they take in its tail.", "The rest of the states lies in shells that aren't named, such as most elements' outer s, or in no orbital, as between the atoms. Most metals' empty p shells aren't projected on, so their neighbours' counts and shares take in part of that weight.", "These states are calculated without spin–orbit coupling, which would split Pb 6p.", "The remaining notes are on the crystal's structure and ground state.", "Without a U, r²SCAN can turn an insulating sulfide or selenide with moments into a metal, as r²SCAN did GaV₄S₈ in our tests, though most such metals had no gap in HSE06 either.", "r²SCAN can give a metal moments that are too large, or that the real one lacks, and can choose the wrong order.", "r²SCAN's large moments on Cr made several metals' volumes over 5% too large in our tests."], "values": {"filled_shells": {"Pb 6s": {"electrons_per_atom": 1.9, "centre_eV": -8.53, "lower_mark_eV": -10.3, "upper_mark_eV": -4.0}, "Pb 6p": {"electrons_per_atom": 1.8, "centre_eV": null, "lower_mark_eV": null, "upper_mark_eV": -0.7}, "Cr 3d": {"electrons_per_atom": 4.7, "centre_eV": -3.32, "lower_mark_eV": -6.6, "upper_mark_eV": -1.8}, "S 3p": {"electrons_per_atom": 4.7, "centre_eV": -4.21, "lower_mark_eV": -6.3, "upper_mark_eV": -2.0}}, "states_at_the_fermi_level_per_eV_per_atom": 0.23, "mean_states_per_eV_per_atom_in_ranges_from_the_fermi_level": {"−1.5 to 0 eV": 0.13, "−0.3 to 0 eV": 0.11, "0 to 0.3 eV": 0.37, "0 to 1.5 eV": 0.62}, "shares_at_the_fermi_level_percent": {"Cr 3d": 57, "S 3p": 16, "Pb 6p": 16, "Pb 6s": 1, "the rest": 10}, "states_at_the_fermi_level_per_eV_per_atom_of_its_element": {"Pb 6s": 0.027, "Pb 6p": 0.34, "Cr 3d": 0.39, "S 3p": 0.068}}, "structure": {"cell": {"a": 19.611, "b": 3.477, "c": 11.964, "beta": 120.97}, "sites": [["Pb", "4i", 0.2607, 0, 0.1658], ["Cr", "2a", 0, 0, 0], ["Cr", "2c", 0, 0, 0.5], ["Cr", "4i", 0.337, 0, 0.6142], ["Cr", "4i", 0.4905, 0, 0.23], ["S", "4i", 0.0769, 0, 0.3935], ["S", "4i", 0.0867, 0, 0.9108], ["S", "4i", 0.2442, 0, 0.3818], ["S", "4i", 0.424, 0, 0.35], ["S", "4i", 0.4202, 0, 0.8511]], "relaxed_in": "r²SCAN", "starting_structure": "a guess, made by putting other elements into another crystal's structure, and relaxing or resizing it with learned potentials"}, "ground_state": {"method": "r²SCAN", "program": "our DFT code", "energy_above_hull_meV_per_atom": 8, "magnetic_order": "ferrimagnetic"}, "notes_on_the_results": {"notes": ["Part of Pb 6p lies far down, among the s bands, which pull its lower mark down to −10.7 eV, and can pull its centre too, which comes out at −3.49 eV, so neither is given as a value.", "Within 1.5 eV of the Fermi level the density of states, per eV and atom and averaged over about 0.1 eV, is highest (0.90) at +1.30 eV. Within 1.5 eV of the Fermi level it is lowest (0.039) at −0.55 eV."]}, "run_times": {"this_property": ["Our DFT code, r²SCAN single point with density of states (18 atoms, 11×11×11 k-mesh, 20×20×20 k-mesh for the density of states, spin-polarised): 9.3 min on 16 vCPUs (AMD EPYC)."]}}